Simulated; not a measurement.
{"formula": "Rb4PdSbCl12", "space_group": "P4/mmm", "property": "Bader charges", "method": {"name": "r²SCAN+rVV10, with Bader's analysis of the density", "program": "our DFT code", "known_error": "In our tests on over 100 crystals, our DFT code's and VASP's mean charges of an element differed by 0.01 e in the median, and by about 0.3 e at most, in perchlorates, where our DFT code's match a calculation with all the electrons."}, "notes": ["Sites are numbered by element in the order of the structure's list, and are given only where an element's atoms differ by 0.05 e or more.", "A Bader charge is not an oxidation state: in a salt it's usually smaller, and in an alloy it also counts how the atoms share the space.", "Our own script averages the atoms' charges, and gives any maximum of the density on a bond between two like atoms of a non-metal or metalloid to those atoms.", "Electrons between the atoms, as in an electride, count as an atom's unless the density has a maximum there.", "The values leave out spin–orbit coupling.", "The remaining notes are on the crystal's structure and ground state.", "Without a U, r²SCAN+rVV10 can turn an insulating oxide or halide with moments into a metal.", "r²SCAN+rVV10 can give a metal moments that are too large, or that the real one lacks, and can choose the wrong order."], "structure": {"cell": {"a": 7.001, "c": 9.948}, "sites": [["Rb", "4i", 0, 0.5, 0.2405], ["Pd", "1a", 0, 0, 0], ["Sb", "1d", 0.5, 0.5, 0.5], ["Cl", "2g", 0, 0, 0.234], ["Cl", "2h", 0.5, 0.5, 0.2488], ["Cl", "4j", 0.2372, 0.2372, 0], ["Cl", "4k", 0.2488, 0.2488, 0.5]], "relaxed_in": "r²SCAN+rVV10", "starting_structure": "a guess, made by putting other elements into another crystal's structure, and relaxing or resizing it with learned potentials"}, "values": {"mean_charges_e": {"Rb": 0.88, "Pd": 1.02, "Sb": 1.99, "Cl": -0.54}, "charges_of_unlike_sites_e": {"Cl1": -0.48, "Cl2": -0.61, "Cl3": -0.49, "Cl4": -0.6}, "mean_basin_volumes_Å3": {"Rb": 26.8, "Pd": 12.7, "Sb": 14.4, "Cl": 29.4}}, "ground_state": {"method": "r²SCAN+rVV10", "program": "our DFT code", "energy_above_hull_meV_per_atom": 0, "magnetic_order": "ferromagnetic"}, "notes_on_the_results": {"notes": ["The remaining notes are on the crystal's structure and ground state.", "The ground state's Fermi level lies about 0.5 eV above a gap of about 1.2 eV, with 1 electron between them for every 18 atoms."]}, "run_times": {"this_property": ["Our DFT code, r²SCAN+rVV10 single point with Bader charges (18 atoms, 490 k-points, spin-polarised): 54 s on 16 vCPUs (AMD EPYC)."]}}